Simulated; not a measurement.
{"formula": "CaSi6N8", "space_group": "Imm2", "property": "orbital make-up of the electronic states", "method": {"name": "r²SCAN, with Löwdin's projections of the states", "program": "our DFT code", "known_error": "In our tests on 61 crystals, our DFT code and VASP agreed within 0.05 eV on a centre and 1 point on a share nine times in ten, but another choice of orbitals often changes a share by 10 to 60% of itself, and typically moves a centre by 0.1 eV, or by 0.3 for an early metal's d and 0.7 for a metal's p."}, "notes": ["Our DFT code projects the states on free atoms' orbitals, made orthogonal by Löwdin's method, and our own script averages over energy, so counts and shares are approximate.", "A shell's centre is the mean energy of the middle 80% of its filled states, over all its element's atoms, and its marks are the means around their 10% and 90% points. Its count includes its share of the bonds, so a formally empty shell has one too.", "What a shell has below the lowest energy that is counted, as in the 2s bands of N, O and F, is left out, so its count can be short.", "Energies are from the valence-band top, and states are counted down to −12 eV. A shell may have gaps between its marks, so its centre is a mean and needn't be a level. Weight in a distant band can pull a mark far out, and the centre too.", "The shares of the highest filled and the lowest empty state are means over any states that are degenerate with them. Those within 0.3 eV can differ, since a flatter band nearby can outweigh that state.", "The rest of the states lies in shells that aren't named, such as most elements' outer s, or in no orbital, as between the atoms. Most metals' empty p shells aren't projected on, so their neighbours' counts and shares take in part of that weight.", "The empty d shell of Ca is projected on for the shares, and not for the counts.", "The d shell of Ca is wide enough to take in part of the neighbours' states, so its weight in the filled states can be too high.", "The remaining notes are on the crystal's structure and ground state.", "The gap in r²SCAN is typically 20 to 30% too narrow, by our tests."], "structure": {"cell": {"a": 7.905, "b": 9.228, "c": 4.811}, "sites": [["Ca", "2a", 0, 0, 0], ["Si", "4d", 0, 0.3723, 0.4397], ["Si", "8e", 0.2025, 0.3386, 0.9307], ["N", "4c", 0.2112, 0, 0.3553], ["N", "4d", 0, 0.3154, 0.7854], ["N", "8e", 0.1803, 0.3016, 0.2839]], "relaxed_in": "r²SCAN", "starting_structure": "a guess, made by putting other elements into another crystal's structure, and relaxing or resizing it with learned potentials"}, "values": {"filled_shells": {"Si 3p": {"electrons_per_atom": 1.3, "centre_eV": -4.83, "lower_mark_eV": -7.8, "upper_mark_eV": -1.6}, "N 2p": {"electrons_per_atom": 4.6, "centre_eV": -3.69, "lower_mark_eV": -7.8, "upper_mark_eV": -0.9}}, "shares_within_0.3_eV_of_the_valence_band_top_percent": {"N 2p": 84, "Si 3p": 7, "Ca 3d": 1, "the rest": 7}, "shares_within_0.3_eV_of_the_conduction_band_bottom_percent": {"Si 3p": 46, "N 2p": 15, "Ca 3d": 6, "the rest": 33}, "shares_of_the_highest_filled_state_percent": {"N 2p": 86, "Si 3p": 6, "Ca 3d": 1, "the rest": 7}, "shares_of_the_lowest_empty_state_percent": {"Si 3p": 47, "N 2p": 16, "Ca 3d": 3, "the rest": 33}}, "ground_state": {"method": "r²SCAN", "program": "our DFT code", "energy_above_hull_meV_per_atom": 43, "magnetic_order": "none"}, "run_times": {"this_property": ["Our DFT code, r²SCAN single point with density of states, 2 runs (15 atoms, 6×6×6 k-mesh, 13×13×13 k-mesh for the density of states): 36 to 37 s each on 16 vCPUs (AMD EPYC).", "Of these, the runs added for the analysis of the shells (methods run: r²SCAN) used 9.9 vCPU-minutes.", "Of these, the runs added for the analysis of the band edges (methods run: r²SCAN) used 9.6 vCPU-minutes.", "A calculation may also rest on runs that weren't added for it."]}}